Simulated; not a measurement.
{"material": "P-62m CaP(10-10) on R-3m GeSb₂Te₄(0001)", "family": "junctions of semiconductors and insulators", "design": {"substrate": "GeSb2Te4", "film": "CaP", "fit": 1}, "method": "One abrupt interface between two stoichiometric slabs in vacuum, at 0 K, with the film strained to the substrate. Indices are on the axes of each space group's standard setting. Each crystal was relaxed beforehand in r²SCAN+rVV10 in VASP. The learned potential PET-MAD ranked its faces and endings, and with D3 chose the arrangement, and but for magnetic metals and some other magnets set the film's thinning and inner displacements and each slab's far face, which DFT holds as they are. r²SCAN+rVV10 in our DFT code (PAW, 480 eV, dipole correction) relaxed up to 6 Å on each side of the interface, and the same atoms of each slab alone, for up to three pairs of endings. The values are those of the pair with the highest work of separation less the cost of its two cuts, which is the potential's less what the bare slabs gain in DFT. Band edges are those of the unstrained bulk crystals in HSE06, plus any spin–orbit shift, lined up by the atoms' potentials in each slab's middle, and followed to the interface along any field there. The spin–orbit shifts of GeSb₂Te₄ are HSE06's own, on that build. They're how far the whole zone's edges move, against the mean potential, when the coupling is turned on.", "check_against_measurements": {"summary": "The valence offsets were compared with published measurements on 103 pairs, whatever face was measured, and the conduction offsets on 40, many of them derived from measured gaps. They were 0.91 and 0.93 eV off (root mean square). Half of the valence offsets were within 0.38 eV, but 19 missed by over 1 eV, and the worst by 3.9 eV. Sorted afterwards, those with a face that is said to be made neutral by a partly filled plane, or with a warning of a field, did no better than predicting no change, and those with a gap of over 6 eV were about 1.2 eV off. The work and the dipole are unchecked. About a fifth of the library was added after this comparison: most of its magnets, ordered alloys and semimetals, every crystal of over 24 atoms, and those with Pr, Nd or a noble gas.", "properties": {"valence offset": {"bar": "missed, with a mean error in a change of 0.92 eV, against a bar of 0.35 and 1.76 for predicting no change", "least_change_taken_as_resolved": "0.95 eV"}, "conduction offset": {"bar": "missed, with a mean error in a change of 0.70 eV, against a bar of 0.35 and 1.42 for predicting no change", "least_change_taken_as_resolved": "0.95 eV"}}}, "known_limit": "Our DFT code often warns that a k-mesh, which is shifted off Γ, lacks the crystal's symmetry. For 107 bulk crystals with that warning, the HSE06 gaps were within 0.1 eV of VASP's. Its effect on the slabs is untested.", "warnings": ["GeSb₂Te₄ is a small ordered cell, which stands for a crystal whose mixed atoms are usually disordered. Its gap and band edges may differ from a random one's by a few tenths of an eV.", "Nothing tests how far the two crystals would react in time, or whether this interface could be grown. Other faces, endings or oxygen contents can give very different values."], "caution": "Some of these results are doubtful; see the notes after them.", "substrate": {"formula": "GeSb2Te4", "space_group": "R-3m", "lattice_lengths_A": [4.26, 4.26, 41.25], "face": "(0001)", "cells_in_the_ending": 1, "outer_planes_before_relaxing": "Te, Sb at 1.7 Å", "on_the_relaxed_bare_face": "each element's outermost atom lies at a depth of 0.0 Å for Te, 1.7 Å for Sb and 5.4 Å for Ge", "hse06_gap_eV": 0.12, "r2scan_rvv10_gap_without_spin_orbit_coupling_eV": 0.31, "spin_orbit_coupling_included": true, "bare_ionisation_energy_eV": 4.59, "bare_electron_affinity_eV": 4.46}, "film": {"formula": "CaP", "space_group": "P-62m", "lattice_lengths_A": [7.626, 7.626, 5.704], "face": "(10-10)", "cells_in_the_ending": 1, "outer_planes_before_relaxing": "CaP₂, Ca at 0.3 Å, Ca₂P₂ at 2.4 Å", "on_the_relaxed_bare_face": "each element's outermost atom lies at a depth of 0.0 Å for Ca and 0.0 Å for P", "note": "The lattice lengths are the unstrained crystal's, and the bare levels the strained film's.", "hse06_gap_eV": 1.03, "r2scan_rvv10_gap_without_spin_orbit_coupling_eV": 0.59, "spin_orbit_coupling_included": false, "bare_ionisation_energy_eV": 3.34, "bare_electron_affinity_eV": 2.31}, "fit": "3 cells of CaP(10-10) on 8 of GeSb₂Te₄(0001), with [1-210] along [10-10], in 125.7 Å² and 256 atoms; the film is strained by −0.4% and −3.2% in the plane and +1.5% along its normal", "values": {"valence_offset_eV": 0.19, "conduction_offset_eV": 1.09, "work_of_separation_J_per_m2": 0.68, "shortest_distance_across_A": 3.07, "interface_dipole_eV": -1.06, "alignment": "a broken gap (type III), with the lower conduction edge in GeSb₂Te₄ and the higher valence edge in CaP"}, "standard_errors": {"valence_offset_eV": 0.2, "conduction_offset_eV": 0.2, "interface_dipole_eV": 0.2}, "definitions": {"valence_offset_eV": "The film's valence edge less the substrate's.", "conduction_offset_eV": "The film's conduction edge less the substrate's.", "work_of_separation_J_per_m2": "The energy to part the interface into two relaxed slabs, with the film still strained.", "shortest_distance_across_A": "The shortest distance between an atom of the substrate and one of the film.", "interface_dipole_eV": "How far joining raises the film's levels against the substrate's, from where a common vacuum level puts them.", "standard_errors": "Rough allowances for tied endings, a field in a slab, charge in r²SCAN's bands or a semimetal's gap on the k-mesh. They aren't statistical, and leave out the method's own error."}, "search": ["the learned potential PET-MAD, with D3's dispersion, relaxed 32 placings, and has a work of separation of 0.82 J/m² for this one", "GeSb₂Te₄ ends, before relaxing and in one cell of its face, in Te, Sb at 1.7 Å", "CaP ends, before relaxing and in one cell of its face, in CaP₂, Ca at 0.3 Å, Ca₂P₂ at 2.4 Å"], "other_endings": [], "bonding": "shortest distance across 3.07 Å (Ca–Te, the film's atom first); contacts within 1.17 times their covalent radii and 0.7 Å of both atoms' shortest: Ca–Te 6.4 per nm² at 3.07–3.49 Å", "structure": {"cell_A": [[0.0, 7.378, 0.0], [-17.039, 0.0, 0.0], [0.0, 0.0, 64.8]], "symbols": "Te Sb Te Ge Te Sb Te Te Sb Te Ge Te Sb Te Te Sb Te Ge Te Sb Te Te Sb Te Ge Te Sb Te Te Sb Te Ge Te Sb Te Te Sb Te Ge Te Sb Te Te Sb Te Ge Te Sb Te Te Sb Te Ge Te Sb Te Te Sb Te Ge Te Sb Te Te Sb Te Ge Te Sb Te Te Sb Te Ge Te Sb Te Te Sb Te Ge Te Sb Te Te Sb Te Ge Te Sb Te Te Sb Te Ge Te Sb Te Te Sb Te Ge Te Sb Te Te Sb Te Ge Te Sb Te Ca P P Ca Ca Ca P P Ca P P Ca Ca P P Ca Ca Ca P P Ca P P Ca Ca P P Ca Ca Ca P P Ca P P Ca Ca P P Ca Ca Ca P P Ca P P Ca Ca P P Ca Ca Ca P P Ca P P Ca Ca P P Ca Ca Ca P P Ca P P Ca Ca P P Ca Ca Ca P P Ca P P Ca Ca P P Ca Ca Ca P P Ca P P Ca Ca P P Ca Ca Ca P P Ca P P Ca Ca P P Ca Ca Ca P P Ca P P Ca Ca P P Ca Ca Ca P P Ca P P Ca Ca P P Ca Ca Ca P P Ca P P Ca", "substrate_atoms": 112, "positions_from_the_learned_potential_A": [[-12.78, 2.46, 6.5], [-10.64, 1.23, 8.2], [-12.78, 0.0, 10.21], [-12.78, 2.46, 11.87], [-10.65, 1.23, 13.56], [-10.65, 3.69, 15.56], [-12.78, 2.46, 17.26], [-10.65, 1.23, 20.22], [-12.78, 0.0, 21.92], [-12.78, 2.46, 23.93], [-10.65, 1.23, 25.62], [-10.65, 3.75, 27.23], [-12.79, 2.37, 29.15], [-10.68, 1.29, 30.85], [-14.91, 6.15, 6.5], [-12.77, 4.92, 8.2], [-14.91, 3.69, 10.21], [-14.91, 6.15, 11.87], [-12.78, 4.92, 13.56], [-12.78, 7.38, 15.56], [-14.91, 6.15, 17.26], [-12.78, 4.92, 20.22], [-14.91, 3.69, 21.92], [-14.91, 6.15, 23.93], [-12.78, 4.92, 25.62], [-12.8, 7.33, 27.3], [-14.9, 6.13, 29.23], [-12.75, 4.81, 30.89], [-8.52, 2.46, 6.5], [-6.38, 1.23, 8.2], [-8.52, 0.0, 10.21], [-8.52, 2.46, 11.87], [-6.39, 1.23, 13.56], [-6.39, 3.69, 15.56], [-8.52, 2.46, 17.26], [-6.39, 1.23, 20.22], [-8.52, 0.0, 21.92], [-8.52, 2.46, 23.93], [-6.39, 1.23, 25.62], [-6.36, 3.76, 27.31], [-8.51, 2.42, 29.22], [-6.55, 1.28, 31.13], [-10.65, 6.15, 6.5], [-8.51, 4.92, 8.2], [-10.65, 3.69, 10.21], [-10.65, 6.15, 11.87], [-8.52, 4.92, 13.56], [-8.52, 7.38, 15.56], [-10.65, 6.15, 17.26], [-8.52, 4.92, 20.22], [-10.65, 3.69, 21.92], [-10.65, 6.15, 23.93], [-8.52, 4.92, 25.62], [-8.46, 7.33, 27.34], [-10.66, 6.12, 29.21], [-8.7, 4.77, 31.03], [-4.26, 2.46, 6.5], [-2.12, 1.23, 8.2], [-4.26, 0.0, 10.21], [-4.26, 2.46, 11.87], [-2.13, 1.23, 13.56], [-2.13, 3.69, 15.56], [-4.26, 2.46, 17.26], [-2.13, 1.23, 20.22], [-4.26, 0.0, 21.92], [-4.26, 2.46, 23.93], [-2.13, 1.23, 25.62], [-2.16, 3.74, 27.37], [-4.28, 2.48, 29.51], [-2.06, 1.29, 31.17], [-6.39, 6.15, 6.5], [-4.25, 4.92, 8.2], [-6.39, 3.69, 10.21], [-6.39, 6.15, 11.87], [-4.26, 4.92, 13.56], [-4.26, 7.38, 15.56], [-6.39, 6.15, 17.26], [-4.26, 4.92, 20.22], [-6.39, 3.69, 21.92], [-6.39, 6.15, 23.93], [-4.26, 4.92, 25.62], [-4.26, 7.36, 27.47], [-6.42, 6.18, 29.29], [-4.31, 4.89, 31.32], [-17.04, 2.46, 6.5], [-14.9, 1.23, 8.2], [-17.04, 0.0, 10.21], [-17.04, 2.46, 11.87], [-14.91, 1.23, 13.56], [-14.91, 3.69, 15.56], [-17.04, 2.46, 17.26], [-14.91, 1.23, 20.22], [-17.04, 0.0, 21.92], [-17.04, 2.46, 23.93], [-14.91, 1.23, 25.62], [-14.93, 3.76, 27.25], [-0.01, 2.45, 29.32], [-14.82, 1.27, 30.93], [-2.13, 6.15, 6.5], [-17.03, 4.92, 8.2], [-2.13, 3.69, 10.21], [-2.13, 6.15, 11.87], [-0.0, 4.92, 13.56], [-0.0, 7.38, 15.56], [-2.13, 6.15, 17.26], [-0.0, 4.92, 20.22], [-2.13, 3.69, 21.92], [-2.13, 6.15, 23.93], [-0.0, 4.92, 25.62], [-0.06, 7.34, 27.38], [-2.13, 6.2, 29.29], [-16.89, 4.82, 31.13], [-1.68, 1.82, 58.3], [-3.42, 3.91, 58.27], [-17.0, 3.92, 58.27], [-15.88, 6.38, 57.99], [-15.89, 2.58, 56.02], [-1.69, 4.96, 56.07], [-2.81, 0.27, 56.1], [-0.56, 0.27, 56.1], [-15.88, 6.55, 53.97], [-3.37, 3.97, 53.82], [-17.04, 3.96, 53.82], [-1.69, 1.58, 53.67], [-1.68, 5.27, 51.74], [-3.37, 0.28, 51.59], [-17.04, 0.28, 51.59], [-15.88, 2.87, 51.42], [-15.88, 6.28, 49.35], [-1.69, 1.31, 49.35], [-2.81, 3.98, 49.35], [-0.56, 3.97, 49.35], [-15.88, 2.87, 47.28], [-3.37, 0.28, 47.12], [-17.04, 0.27, 47.11], [-1.69, 5.27, 46.96], [-1.68, 1.58, 45.04], [-3.37, 3.97, 44.89], [-17.04, 3.96, 44.88], [-15.88, 6.56, 44.72], [-15.88, 2.59, 42.65], [-1.69, 5.0, 42.65], [-2.81, 0.29, 42.65], [-0.56, 0.29, 42.65], [-15.88, 6.56, 40.58], [-3.37, 3.97, 40.41], [-17.04, 3.96, 40.41], [-1.69, 1.58, 40.26], [-1.69, 5.26, 38.33], [-3.37, 0.29, 38.23], [-0.0, 0.29, 38.24], [-15.88, 2.87, 37.99], [-15.93, 6.23, 36.09], [-1.67, 1.34, 36.01], [-2.81, 3.99, 35.88], [-0.57, 3.98, 35.86], [-15.93, 2.88, 33.69], [-3.43, 0.34, 33.94], [-17.02, 0.32, 33.9], [-1.75, 5.5, 33.55], [-7.36, 1.82, 58.3], [-9.1, 3.91, 58.27], [-5.64, 3.92, 58.27], [-4.52, 6.38, 57.99], [-4.53, 2.58, 56.02], [-7.37, 4.96, 56.07], [-8.49, 0.27, 56.1], [-6.24, 0.27, 56.1], [-4.53, 6.55, 53.97], [-9.05, 3.97, 53.82], [-5.68, 3.96, 53.82], [-7.36, 1.58, 53.67], [-7.36, 5.27, 51.74], [-9.05, 0.28, 51.59], [-5.68, 0.28, 51.59], [-4.52, 2.87, 51.42], [-4.53, 6.28, 49.35], [-7.36, 1.31, 49.35], [-8.49, 3.98, 49.35], [-6.24, 3.97, 49.35], [-4.53, 2.87, 47.28], [-9.05, 0.28, 47.12], [-5.68, 0.27, 47.11], [-7.36, 5.27, 46.96], [-7.36, 1.58, 45.04], [-9.05, 3.97, 44.89], [-5.68, 3.96, 44.88], [-4.52, 6.56, 44.72], [-4.53, 2.59, 42.65], [-7.36, 5.0, 42.65], [-8.49, 0.29, 42.65], [-6.24, 0.29, 42.65], [-4.53, 6.56, 40.58], [-9.05, 3.97, 40.41], [-5.68, 3.96, 40.41], [-7.36, 1.58, 40.26], [-7.36, 5.27, 38.33], [-9.05, 0.3, 38.24], [-5.67, 0.29, 38.23], [-4.52, 2.87, 38.0], [-4.51, 6.23, 36.1], [-7.38, 1.34, 36.0], [-8.48, 3.99, 35.86], [-6.23, 3.99, 35.88], [-4.51, 2.86, 33.76], [-9.08, 0.34, 33.89], [-5.57, 0.34, 33.96], [-7.28, 5.55, 33.64], [-13.04, 1.82, 58.3], [-14.78, 3.91, 58.27], [-11.32, 3.92, 58.27], [-10.2, 6.38, 57.99], [-10.21, 2.58, 56.02], [-13.04, 4.96, 56.07], [-14.17, 0.27, 56.1], [-11.92, 0.27, 56.1], [-10.21, 6.55, 53.97], [-14.73, 3.97, 53.82], [-11.36, 3.96, 53.82], [-13.04, 1.58, 53.67], [-13.04, 5.27, 51.74], [-14.73, 0.28, 51.59], [-11.36, 0.28, 51.59], [-10.2, 2.87, 51.42], [-10.21, 6.28, 49.35], [-13.04, 1.31, 49.35], [-14.17, 3.98, 49.35], [-11.92, 3.97, 49.35], [-10.21, 2.87, 47.28], [-14.73, 0.28, 47.12], [-11.36, 0.27, 47.11], [-13.04, 5.27, 46.96], [-13.04, 1.58, 45.04], [-14.73, 3.97, 44.89], [-11.36, 3.96, 44.88], [-10.2, 6.56, 44.72], [-10.21, 2.59, 42.65], [-13.04, 5.0, 42.65], [-14.17, 0.29, 42.65], [-11.92, 0.29, 42.65], [-10.21, 6.56, 40.58], [-14.73, 3.97, 40.41], [-11.36, 3.96, 40.41], [-13.04, 1.58, 40.26], [-13.04, 5.27, 38.33], [-14.74, 0.29, 38.23], [-11.35, 0.29, 38.24], [-10.2, 2.87, 37.99], [-10.17, 6.26, 36.07], [-13.04, 1.35, 36.02], [-14.17, 3.98, 35.89], [-11.91, 3.99, 35.88], [-10.16, 2.9, 33.67], [-14.86, 0.34, 34.01], [-11.26, 0.36, 33.96], [-13.06, 5.63, 33.8]], "relaxed_positions_A": [[-12.78, 2.46, 6.5], [-10.64, 1.23, 8.2], [-12.78, 0.0, 10.21], [-12.78, 2.46, 11.87], [-10.65, 1.23, 13.56], [-10.65, 3.69, 15.56], [-12.78, 2.46, 17.26], [-10.65, 1.23, 20.22], [-12.78, 0.0, 21.92], [-12.78, 2.46, 23.93], [-10.65, 1.23, 25.62], [-10.64, 3.72, 27.24], [-12.78, 2.38, 29.19], [-10.66, 1.24, 30.9], [-14.91, 6.15, 6.5], [-12.77, 4.92, 8.2], [-14.91, 3.69, 10.21], [-14.91, 6.15, 11.87], [-12.78, 4.92, 13.56], [-12.78, 7.38, 15.56], [-14.91, 6.15, 17.26], [-12.78, 4.92, 20.22], [-14.91, 3.69, 21.92], [-14.91, 6.15, 23.93], [-12.78, 4.92, 25.62], [-12.8, 7.34, 27.3], [-14.92, 6.15, 29.21], [-12.75, 4.84, 30.87], [-8.52, 2.46, 6.5], [-6.38, 1.23, 8.2], [-8.52, 0.0, 10.21], [-8.52, 2.46, 11.87], [-6.39, 1.23, 13.56], [-6.39, 3.69, 15.56], [-8.52, 2.46, 17.26], [-6.39, 1.23, 20.22], [-8.52, 0.0, 21.92], [-8.52, 2.46, 23.93], [-6.39, 1.23, 25.62], [-6.35, 3.72, 27.28], [-8.49, 2.41, 29.24], [-6.51, 1.21, 31.16], [-10.65, 6.15, 6.5], [-8.51, 4.92, 8.2], [-10.65, 3.69, 10.21], [-10.65, 6.15, 11.87], [-8.52, 4.92, 13.56], [-8.52, 7.38, 15.56], [-10.65, 6.15, 17.26], [-8.52, 4.92, 20.22], [-10.65, 3.69, 21.92], [-10.65, 6.15, 23.93], [-8.52, 4.92, 25.62], [-8.47, 7.35, 27.32], [-10.65, 6.14, 29.2], [-8.68, 4.79, 31.01], [-4.26, 2.46, 6.5], [-2.12, 1.23, 8.2], [-4.26, 0.0, 10.21], [-4.26, 2.46, 11.87], [-2.13, 1.23, 13.56], [-2.13, 3.69, 15.56], [-4.26, 2.46, 17.26], [-2.13, 1.23, 20.22], [-4.26, 0.0, 21.92], [-4.26, 2.46, 23.93], [-2.13, 1.23, 25.62], [-2.17, 3.72, 27.31], [-4.26, 2.46, 29.56], [-2.06, 1.21, 31.23], [-6.39, 6.15, 6.5], [-4.25, 4.92, 8.2], [-6.39, 3.69, 10.21], [-6.39, 6.15, 11.87], [-4.26, 4.92, 13.56], [-4.26, 7.38, 15.56], [-6.39, 6.15, 17.26], [-4.26, 4.92, 20.22], [-6.39, 3.69, 21.92], [-6.39, 6.15, 23.93], [-4.26, 4.92, 25.62], [-4.25, 7.38, 27.45], [-6.41, 6.2, 29.25], [-4.3, 4.89, 31.31], [-17.04, 2.46, 6.5], [-14.9, 1.23, 8.2], [-17.04, 0.0, 10.21], [-17.04, 2.46, 11.87], [-14.91, 1.23, 13.56], [-14.91, 3.69, 15.56], [-17.04, 2.46, 17.26], [-14.91, 1.23, 20.22], [-17.04, 0.0, 21.92], [-17.04, 2.46, 23.93], [-14.91, 1.23, 25.62], [-14.94, 3.72, 27.25], [-0.04, 2.44, 29.33], [-14.86, 1.24, 30.95], [-2.13, 6.15, 6.5], [-17.03, 4.92, 8.2], [-2.13, 3.69, 10.21], [-2.13, 6.15, 11.87], [0.0, 4.92, 13.56], [0.0, 7.38, 15.56], [-2.13, 6.15, 17.26], [0.0, 4.92, 20.22], [-2.13, 3.69, 21.92], [-2.13, 6.15, 23.93], [0.0, 4.92, 25.62], [-0.05, 7.37, 27.35], [-2.12, 6.21, 29.28], [-16.91, 4.82, 31.11], [-1.68, 1.85, 58.33], [-3.41, 3.94, 58.3], [-16.99, 3.95, 58.3], [-15.88, 6.41, 58.02], [-15.88, 2.61, 56.05], [-1.68, 4.98, 56.1], [-2.8, 0.3, 56.13], [-0.56, 0.29, 56.14], [-15.88, 6.57, 54.01], [-3.37, 4.0, 53.85], [-17.03, 3.99, 53.85], [-1.68, 1.61, 53.7], [-1.68, 5.3, 51.77], [-3.37, 0.3, 51.62], [-17.03, 0.3, 51.62], [-15.88, 2.89, 51.45], [-15.88, 6.31, 49.38], [-1.68, 1.34, 49.38], [-2.8, 4.01, 49.38], [-0.55, 4.0, 49.39], [-15.88, 2.89, 47.31], [-3.37, 0.31, 47.15], [-17.03, 0.3, 47.14], [-1.68, 5.3, 46.99], [-1.68, 1.61, 45.07], [-3.37, 3.99, 44.92], [-17.03, 3.99, 44.91], [-15.88, 6.58, 44.75], [-15.88, 2.62, 42.68], [-1.68, 5.03, 42.68], [-2.8, 0.32, 42.68], [-0.55, 0.31, 42.68], [-15.88, 6.58, 40.61], [-3.37, 4.0, 40.44], [-17.03, 3.99, 40.44], [-1.68, 1.61, 40.29], [-1.68, 5.29, 38.36], [-3.37, 0.32, 38.26], [0.01, 0.32, 38.26], [-15.88, 2.89, 38.02], [-15.92, 6.27, 36.08], [-1.67, 1.36, 36.01], [-2.79, 4.01, 35.92], [-0.57, 4.01, 35.9], [-15.91, 2.88, 33.8], [-3.4, 0.35, 33.93], [-17.02, 0.33, 33.87], [-1.73, 5.51, 33.59], [-7.36, 1.85, 58.33], [-9.09, 3.94, 58.3], [-5.63, 3.95, 58.3], [-4.52, 6.41, 58.02], [-4.52, 2.61, 56.05], [-7.36, 4.98, 56.1], [-8.48, 0.3, 56.13], [-6.24, 0.29, 56.14], [-4.52, 6.57, 54.01], [-9.05, 4.0, 53.85], [-5.67, 3.99, 53.85], [-7.36, 1.61, 53.7], [-7.36, 5.3, 51.77], [-9.05, 0.3, 51.62], [-5.67, 0.3, 51.62], [-4.52, 2.89, 51.45], [-4.52, 6.31, 49.38], [-7.36, 1.34, 49.38], [-8.48, 4.01, 49.38], [-6.23, 4.0, 49.39], [-4.52, 2.89, 47.31], [-9.05, 0.31, 47.15], [-5.67, 0.3, 47.14], [-7.36, 5.3, 46.99], [-7.36, 1.61, 45.07], [-9.05, 3.99, 44.92], [-5.67, 3.99, 44.91], [-4.52, 6.58, 44.75], [-4.52, 2.62, 42.68], [-7.36, 5.03, 42.68], [-8.48, 0.32, 42.68], [-6.23, 0.31, 42.68], [-4.52, 6.58, 40.61], [-9.05, 4.0, 40.44], [-5.67, 3.99, 40.44], [-7.36, 1.61, 40.29], [-7.36, 5.3, 38.36], [-9.05, 0.32, 38.25], [-5.66, 0.32, 38.25], [-4.52, 2.89, 38.02], [-4.5, 6.27, 36.1], [-7.37, 1.37, 36.0], [-8.47, 4.02, 35.91], [-6.23, 4.02, 35.92], [-4.5, 2.87, 33.86], [-9.06, 0.35, 33.86], [-5.57, 0.35, 33.96], [-7.28, 5.56, 33.67], [-13.04, 1.85, 58.33], [-14.77, 3.94, 58.3], [-11.31, 3.95, 58.3], [-10.2, 6.41, 58.02], [-10.2, 2.61, 56.05], [-13.04, 4.98, 56.1], [-14.16, 0.3, 56.13], [-11.92, 0.29, 56.14], [-10.2, 6.57, 54.01], [-14.73, 4.0, 53.85], [-11.35, 3.99, 53.85], [-13.04, 1.61, 53.7], [-13.04, 5.3, 51.77], [-14.73, 0.3, 51.62], [-11.35, 0.3, 51.62], [-10.2, 2.89, 51.45], [-10.2, 6.31, 49.38], [-13.04, 1.34, 49.38], [-14.16, 4.01, 49.38], [-11.91, 4.0, 49.39], [-10.2, 2.89, 47.31], [-14.73, 0.31, 47.15], [-11.35, 0.3, 47.14], [-13.04, 5.3, 46.99], [-13.04, 1.61, 45.07], [-14.73, 3.99, 44.92], [-11.35, 3.99, 44.91], [-10.2, 6.58, 44.75], [-10.2, 2.62, 42.68], [-13.04, 5.03, 42.68], [-14.16, 0.32, 42.68], [-11.91, 0.31, 42.68], [-10.2, 6.58, 40.61], [-14.73, 4.0, 40.44], [-11.35, 3.99, 40.44], [-13.04, 1.61, 40.29], [-13.04, 5.31, 38.36], [-14.73, 0.31, 38.25], [-11.34, 0.32, 38.25], [-10.2, 2.9, 38.01], [-10.17, 6.29, 36.07], [-13.03, 1.38, 36.0], [-14.16, 4.02, 35.93], [-11.91, 4.02, 35.92], [-10.17, 2.89, 33.79], [-14.83, 0.35, 33.99], [-11.27, 0.37, 33.95], [-13.05, 5.63, 33.82]], "largest_force_eV_per_A": 0.053}, "notes_on_the_results": {"warnings": ["Spin–orbit coupling may close or invert GeSb₂Te₄'s gap, so its edges may be out by a few tenths of an eV.", "The slab of CaP carries a field, by which its levels are put 0.32 eV higher at the interface than in its middle. The values are less sure for that.", "Alone, the slab of CaP has states deep in its gap, as a face that isn't fully reconstructed does. Its bare levels, the dipole and the work may therefore be far from a real surface's, and so may the line-up where the crystals hardly bond.", "In r²SCAN's narrower gaps the two crystals' bands overlap, so charge that passes between them may make the offsets too small.", "The comparison with measurements had no search of the whole zone, and took every spin–orbit shift from r²SCAN, so it doesn't test how the edges of GeSb₂Te₄ are found here."]}, "run_times": ["structure search with the learned potential PET-MAD and D3 (256 atoms): 575 s on 16 vCPUs (AMD EPYC).", "r²SCAN+rVV10 potentials and edges of a bulk crystal in our DFT code, 2 runs (7 to 12 atoms): 6 to 18 s each on 16 vCPUs (AMD EPYC, Intel Xeon).", "HSE06 band edges of a bulk crystal in our DFT code, 2 runs (7 to 12 atoms): 13 to 31 s each on 16 vCPUs (AMD EPYC).", "r²SCAN+rVV10 relaxation of a slab in our DFT code, 3 runs (112 to 256 atoms): 197 to 2,218 s each on 16 vCPUs (AMD EPYC, Intel Xeon).", "r²SCAN+rVV10 single point of a slab in our DFT code (256 atoms): 638 s on 60 vCPUs (AMD EPYC).", "r²SCAN+rVV10 single point of a slab in our DFT code, 2 runs (112 to 144 atoms): 144 to 145 s each on 16 vCPUs (AMD EPYC).", "HSE06 band edges of GeSb₂Te₄, at listed points and over the zone, in our DFT code (7 atoms): 35 s on 16 vCPUs (Intel Xeon).", "HSE06 band edges of GeSb₂Te₄ over the zone, without and with spin–orbit coupling, each started from r²SCAN, in our DFT code (7 atoms): 131 s on 16 vCPUs (Intel Xeon).", "HSE06 band edges of CaP, at listed points and over the zone, in our DFT code (12 atoms): 17 s on 16 vCPUs (AMD EPYC)."]}